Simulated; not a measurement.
{"series": "added H (1/3 for each (1×1) cell), on bare (10-10) faces of the class: nitride", "what_changes": "the material, and with it the slab's cell and thickness", "about": "These values are gathered from the members' own records, and the series may have further members that aren't given here. A pair of members is compared in the methods that have both. The methods disagree on it if two put it in opposite orders, each by more than any stated margin, and it's otherwise too close to tell if one is within that margin. Signs are counted likewise. A percentage is null where the mean size is within the margin. Agreement between methods doesn't show that they're right.", "quantities": [{"quantity": "the mean energy of 1/2 H₂(g) → H(surface), in eV", "methods_and_checks": ["r²SCAN+rVV10, on the lowest structures that a search on learned potentials and DFT's relaxations found. A mean or a change counts from the starting surface. RPBE, rev-vdW-DF2 and HSE06 are single points on the r²SCAN+rVV10 structures and lattice, and of those only rev-vdW-DF2 has dispersion. The cell keeps the untreated lattice, so a modified layer can be strained. Energies have no zero-point, thermal or spin–orbit terms, and none is a barrier. These values haven't been checked against measurements."], "members": [{"member": "bare AlN(10-10), at 2.2 per nm²", "note": "The added atoms lie on the surface, and break none of its back bonds.", "r²SCAN+rVV10": -0.85, "RPBE": -0.69, "rev-vdW-DF2": -0.77, "HSE06": -0.85}, {"member": "bare GaN(10-10), at 2.0 per nm²", "note": "The added atoms lie on the surface, and break none of its back bonds.", "r²SCAN+rVV10": -0.96, "RPBE": -0.78, "rev-vdW-DF2": -0.86, "HSE06": -0.95}], "agreement": {"margin": 0.03, "all methods": {"on_each_member's_sign": {"agree": 2, "disagree": 0}, "on_each_pair's_order": {"agree": 1, "disagree": 0}}, "RPBE against r²SCAN+rVV10": {"on_each_member's_sign": {"agree": 2, "disagree": 0}, "on_each_pair's_order": {"agree": 1, "disagree": 0}, "mean_difference": 0.17, "mean_absolute_difference_as_percent_of_the_mean_size": 18.8, "mean_absolute_difference_in_changes_between_members_as_percent_of_their_mean_size": 18.2}, "rev-vdW-DF2 against r²SCAN+rVV10": {"on_each_member's_sign": {"agree": 2, "disagree": 0}, "on_each_pair's_order": {"agree": 1, "disagree": 0}, "mean_difference": 0.09, "mean_absolute_difference_as_percent_of_the_mean_size": 9.9, "mean_absolute_difference_in_changes_between_members_as_percent_of_their_mean_size": 18.2}, "HSE06 against r²SCAN+rVV10": {"on_each_member's_sign": {"agree": 2, "disagree": 0}, "on_each_pair's_order": {"agree": 1, "disagree": 0}, "mean_difference": 0.005, "mean_absolute_difference_as_percent_of_the_mean_size": 0.6, "mean_absolute_difference_in_changes_between_members_as_percent_of_their_mean_size": 9.1}}}, {"quantity": "the rise of the vacuum level over the slab's inside, in eV", "methods_and_checks": ["r²SCAN+rVV10, on the lowest structures that a search on learned potentials and DFT's relaxations found. A mean or a change counts from the starting surface. RPBE, rev-vdW-DF2 and HSE06 are single points on the r²SCAN+rVV10 structures and lattice, and of those only rev-vdW-DF2 has dispersion. The cell keeps the untreated lattice, so a modified layer can be strained. Energies have no zero-point, thermal or spin–orbit terms, and none is a barrier. These values haven't been checked against measurements."], "members": [{"member": "bare AlN(10-10), at 2.2 per nm²", "r²SCAN+rVV10": 0.23, "RPBE": 0.23, "rev-vdW-DF2": 0.2, "HSE06": 0.24}, {"member": "bare GaN(10-10), at 2.0 per nm²", "r²SCAN+rVV10": -0.04, "RPBE": -0.03, "rev-vdW-DF2": -0.07, "HSE06": -0.01}], "agreement": {"margin": 0.03, "all methods": {"on_each_member's_sign": {"agree": 1, "disagree": 0, "too_close_to_tell": 1}, "on_each_pair's_order": {"agree": 1, "disagree": 0}}, "RPBE against r²SCAN+rVV10": {"on_each_member's_sign": {"agree": 1, "disagree": 0, "too_close_to_tell": 1}, "on_each_pair's_order": {"agree": 1, "disagree": 0}, "mean_difference": 0.005, "mean_absolute_difference_as_percent_of_the_mean_size": 3.7, "mean_absolute_difference_in_changes_between_members_as_percent_of_their_mean_size": 3.7}, "rev-vdW-DF2 against r²SCAN+rVV10": {"on_each_member's_sign": {"agree": 2, "disagree": 0}, "on_each_pair's_order": {"agree": 1, "disagree": 0}, "mean_difference": -0.03, "mean_absolute_difference_as_percent_of_the_mean_size": 22.2, "mean_absolute_difference_in_changes_between_members_as_percent_of_their_mean_size": 0.0}, "HSE06 against r²SCAN+rVV10": {"on_each_member's_sign": {"agree": 1, "disagree": 0, "too_close_to_tell": 1}, "on_each_pair's_order": {"agree": 1, "disagree": 0}, "mean_difference": 0.02, "mean_absolute_difference_as_percent_of_the_mean_size": 14.8, "mean_absolute_difference_in_changes_between_members_as_percent_of_their_mean_size": 7.4}}}]}